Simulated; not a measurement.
{"title": "Diffusion of Fe through TiSi, as an interstitial", "series": ["Fe in silicides, between the sites", "Guests in TiSi, between the sites"], "method": "Plane-wave PAW DFT in our DFT code, in a neutral periodic cell of the ideal crystal, of fixed size, at 0 K, with no zero-point energy or spin–orbit coupling. The learned potential PET-MAD-S 1.6 proposed starting structures, and gives none of the values. r²SCAN relaxed them with quicker settings: a 2×2×2 k-mesh, a smearing of 0.2 eV, coarser grids, larger cores for a host's late metals, and plane waves that fade out around 390 eV. r²SCAN's energies are single points at those structures, on a 6×6×5 mesh (interpolated from a coarser one) with that cutoff at 510 eV and a search for lower electronic and magnetic states, and are extrapolated from a smearing of 0.1 eV to none. PBEsol, RPBE and optB86b-vdW gave single points on the coarse mesh, with spin only where r²SCAN has moments and with those structures stretched to each one's own lattice, and take r²SCAN's correction for the mesh.", "search": "The potential found 8 forms and tried 35 paths between them. r²SCAN then made 14 relaxations, screened the saddles that could matter by single points, and made 5 climbing-image elastic bands, from bent starts. No saddle's vibrations were calculated. The search lets the guest push out a host atom that stays near, but adds no other defect to the ideal crystal. This is diffusion through the perfect lattice, while in a real film grain boundaries are often much faster.", "definitions": "The migration barrier is the highest saddle of the lowest path found on which the guest can travel without end, over the defect's lowest form. The highest saddle over the guest's own element is the solution energy plus the barrier. The guest comes from body-centred cubic Fe, whose atoms' moments, in μB, are 2.6 in r²SCAN, 2.1 in PBEsol, 2.2 in RPBE and 2.1 in optB86b-vdW. A relaxation volume is by how much the defect would swell the crystal at a fixed shape (which the bulk modulus also assumes), and directions are on the conventional cell's three axes.", "known_errors": "Interstitials' barriers in compounds haven't been checked against measurements. In tests, a final mesh 1.6 times as dense moved 9 barriers by 0.01 eV on average (0.4% of their size, and 0.03 eV at most), and 21 vacancies' formation energies by 0.03 eV on average (1.4% of their size, and 0.13 eV at most). Cells of twice the size moved 14 barriers by 0.09 eV on average (3.0% of their size, and 0.39 eV at most), and 12 vacancies' formation energies by 0.07 eV on average (2.3% of their size, and 0.29 eV at most). VASP in our DFT code's place moved 7 barriers by 0.01 eV on average (0.3% of their size, and 0.02 eV at most), and 4 vacancies' formation energies by 0.01 eV on average (0.3% of their size, and 0.02 eV at most). The search can miss a lower path or form. Of 53 routes that a test searched again, twice as hard and with other potentials, 4 ended with a saddle or a resting form over 0.1 eV lower, and 2 with one that much higher, by up to 23% of the barrier. ", "host": {"name": "TiSi", "structure": "FeB type", "space_group": "Pnma (62)", "r²SCAN lattice constants, Å": [6.507, 3.631, 4.99], "r²SCAN bulk modulus, GPa": 155, "supercell": "96 sites, at least 11.91 Å from their images", "formation energy, eV per atom": {"r²SCAN": -0.8, "PBEsol": -0.85, "RPBE": -0.74, "optB86b-vdW": -0.77}, "r²SCAN mean Bader charges, e": {"Ti": 1.26, "Si": -1.26}, "r²SCAN chemical potentials, in eV from the pure elements'": {"Ti-rich": {"Ti": 0.0, "Si": -1.61}, "Si-rich": {"Ti": -1.61, "Si": 0.0}}}, "values": {"migration barrier, eV": {"r²SCAN": 1.65, "PBEsol": 1.56, "RPBE": 1.56, "optB86b-vdW": 1.5}, "solution energy, eV": {"r²SCAN": 2.59, "PBEsol": 1.94, "RPBE": 2.05, "optB86b-vdW": 1.97}, "highest saddle over the guest's own element, eV": {"r²SCAN": 4.24, "PBEsol": 3.51, "RPBE": 3.61, "optB86b-vdW": 3.47}, "directions": "That barrier is for travel along [0 1 0] or any equivalent.", "migration barrier in all three dimensions, eV": {"r²SCAN": 2.08, "PBEsol": 2.08, "RPBE": 1.98, "optB86b-vdW": 1.98}, "agreement": "r²SCAN, PBEsol, RPBE and optB86b-vdW put the migration barrier from 1.50 to 1.65 eV, a spread of 9% of r²SCAN's value."}, "rates": {"about": "Each is log₁₀ of a rate in s⁻¹, as ν exp(−E/kT) with that functional's energy. ν is 4.8 THz, the frequency in a sine-shaped well of the limiting hop's r²SCAN height, length and mass. That leaves out the entropy and the number of equivalent hops, which can add two or more decades, and an error of 0.1 eV is 0.75 decades at 400 °C.", "one interstitial's passages over the highest saddle": {"100 °C": {"r²SCAN": -9.6, "PBEsol": -8.5, "RPBE": -8.4, "optB86b-vdW": -7.6}, "400 °C": {"r²SCAN": 0.3, "PBEsol": 1.0, "RPBE": 1.0, "optB86b-vdW": 1.5}, "800 °C": {"r²SCAN": 4.9, "PBEsol": 5.3, "RPBE": 5.4, "optB86b-vdW": 5.6}}}, "the lowest form, in r²SCAN": {"form": "The guest lies off the sites, 2.02 Å from the nearest.", "guest's nearest atoms' distances, Å": {"Ti": [2.26, 2.27, 2.27, 2.28], "Si": [2.29, 2.34, 2.39, 2.39]}, "guest's Bader charge, e": -0.91, "guest's Bader volume, Å³": 12.6, "guest's moment, μB": 0.84, "relaxation volume, Å³": 14.3, "atoms around the guest (x y z from it, Å)": "Ti -2.21 0.00 0.47; Ti 0.38 2.02 -0.97; Ti 0.38 -2.02 -0.97; Ti 1.45 0.00 1.76; Si -1.13 0.00 -1.99; Si 2.14 0.00 -0.95; Si -0.52 1.78 1.50; Si -0.52 -1.78 1.50; Si -1.12 0.00 3.01; Si 2.75 1.85 0.48; Si 2.75 -1.85 0.48"}, "the highest saddle, in r²SCAN": {"on a hop in which": "the guest moves 2.52 Å", "guest's nearest atoms' distances, Å": {"Ti": [1.97, 1.98], "Si": [2.16, 2.17]}, "guest's Bader charge, e": -1.1, "guest's Bader volume, Å³": 14.4, "guest's moment, μB": 0.0, "relaxation volume, Å³": 15.4, "atoms around the guest (x y z from it, Å)": "Ti -1.43 1.10 0.79; Ti 1.44 -1.08 -0.84; Si 0.32 -0.96 1.90; Si -0.30 0.96 -1.92; Ti 2.13 0.88 1.81; Ti -2.12 -0.88 -1.85; Ti -1.14 -2.68 0.62; Ti 1.16 2.67 -0.66; Si -3.01 -0.91 0.72; Si 3.04 0.91 -0.76; Si 0.30 2.72 1.78; Si -0.29 -2.72 -1.82; Si -0.30 0.92 3.27; Si 0.31 -0.92 -3.31"}, "path": {"about": "Energies here are r²SCAN's with the quicker settings, over form A, which is the lowest with the final ones. These hops can be repeated without end, and each round advances the guest by 1.82 Å along [0 1 0] on average.", "forms": {"A": {"energy, eV": 0.0, "form": "The guest lies off the sites, 2.02 Å from the nearest."}}, "hops": [{"from": "A", "to": "A", "in which": "the guest moves 2.52 Å", "top, eV": 1.66}]}, "run_times": ["r²SCAN relaxation of the perfect supercell, in our DFT code (96 atoms): 67 s on 16 vCPUs (AMD EPYC).", "r²SCAN single points at the full cutoff, on the fine mesh with a search for lower electronic states, and on the coarse mesh, in our DFT code, 4 runs (96 to 97 atoms): 26 to 38 s each on one H100.", "single points in PBEsol, RPBE, optB86b-vdW, in our DFT code, 2 runs (96 to 97 atoms): 10 to 45 s each on one H100.", "relaxations of a reference crystal or molecule in each functional, in our DFT code, 8 runs (2 to 8 atoms): 6 to 78 s each on 8 vCPUs (AMD EPYC).", "a search for forms and paths with the learned potential PET-MAD-S 1.6, which only proposes structures (97 atoms): 536 s on 8 vCPUs (Intel Xeon).", "a stretch of the search for the lowest path, which is many r²SCAN relaxations and elastic bands, in our DFT code (97 atoms): 469 s on one H100."]}